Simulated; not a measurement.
{"reaction": "MoCl4 + CH3SH → Mo(CH3S)Cl3 + HCl", "what": "Protolysis in the gas: the CH3S of CH3SH takes the place of Cl on Mo, and that leaves with its H.", "about": "One reaction of two uncharged molecules in the gas. The first is a precursor for atomic layer or chemical vapour deposition, a fragment of one or the product of its earlier exchanges, and the other a co-reactant, etchant, by-product or radical that it may meet. Such reactions run where doses overlap, and are only analogues of those on a surface. The reaction was listed by rule, so the same pair may react faster in another way, and its molecules may never have been made. Each is taken as a monomer, though some, such as BH3 and many of Al's, dimerise. Formulas show which atoms are joined, and no multiple bonds.", "method": {"program": "PySCF 2.15.1, in Gaussian basis sets with density fitting. Elements beyond Kr have scalar-relativistic core potentials, and lighter ones no relativity.", "search": "The learned potential OrbMol-v2 searched each molecule's shapes, conformers and spins. It sought the path from random guesses with the bonds half made, and by drawing the free molecules together, and followed each saddle down on both sides. Isomers of one complex are taken to interconvert freely.", "structures": "The lowest few forms of each molecule and the lowest path's saddles were relaxed in ωB97X-D3(BJ), in def2-TZVP with def2-SVP on C and H. So were that path's intermediates, and the reactants' complex and the deepest one where the potential binds them by over 34 kJ/mol, in one whole spin. That functional also gave the harmonic vibrations (by finite differences), the dipoles, the Mayer bond orders and the Hirshfeld charges, whose free atoms are spherical, spin-restricted Hartree–Fock ones.", "energies": "Single points on those structures in def2-TZVPD, with no counterpoise correction. ωB97M-V is the main method, and each molecule has the spin that is lowest in it. Open shells are unrestricted, and so is a singlet saddle, pair's complex or molecule with a partly filled d shell, where ωB97X-D3(BJ) finds that lower. Those states were tested for stability only in that functional, from which the others start. The d⁰ molecules of Cr, Ru and Os were tested too, unless a doubt says otherwise, but are taken as open shells only where all four functionals prefer that by 8 kJ/mol or more, since exact exchange favours it. Other singlet molecules are restricted and untested. r²SCAN has no exact exchange, and usually puts barriers too low. Spin–orbit coupling is left out, but for the levels of free O, OH and halogen atoms, which are from separate first-order PBE0 runs in our DFT code.", "CCSD(T)": "On restricted Hartree–Fock orbitals with a frozen core, in def2-TZVPP, plus MP2's change on going to def2-QZVPP. It isn't extrapolated to a complete basis. Transition metals' outer s and p shells, and the d shells of Ga to Br and In to I, are correlated in these valence bases with no counterpoise correction, which overbinds their saddles and complexes (by up to 26 kJ/mol, or 39%, in a few tests in MP2).", "thermal_terms": "Ideal gases at 1 bar, of rigid rotors with unscaled harmonic vibrations, each in one conformer. The entropy of modes under about 100 cm⁻¹ is damped by Grimme's formula. All the methods share these terms.", "rates": "Transition-state theory from the free reactants over each saddle, with Eckart's tunnelling. That is in series with their meeting, as hard spheres 5 Å across, and with the products' parting, by detailed balance with such a meeting (or for a single product, with its falling apart at kT/h). They're forward rates, in the limit of high pressure, with any complex in a steady state. An error of 10 kJ/mol changes one eightfold at 300 °C. The shared entropies' error can be tenfold too, and isn't in the spread."}, "known_errors": ["Against measurements on small molecules, ωB97M-V missed three of our five marks. Its reaction enthalpies are off by 7 kJ/mol on average (8%) in 27 cases with no transition metal, which passed, and by 20 (24%) in 14 with one, which missed. Its 16 rates of abstraction are off threefold on average, which passed. Its 12 other rates are off twentyfold, and their changes between like cases by 106%, which missed. The worst are its only two of transition metals: Ti(NMe2)4 with NH3 is ten million times too slow, for no known reason, and Fe(CO)4 with H2, which changes spin, 20,000 times too fast. Its 20 activation energies are off by 7 kJ/mol (42%), which missed. In that order CCSD(T), which lacks that Ti case, is off by 6%, 16%, elevenfold, eightfold and 21%. Four more cases have no calculated rate. Nearly all the rates are of silanes and germanes, and none is of Mo, W, Ru, Rh or Ir, nor of an exchange between centres, a silylation, an addition to an oxo or a transfer of O.", "In 47 random cases with a rate, most of them small, a separate search from other random starts gave one over ten times higher in 1 (2%), by 300,000 times, and over ten times lower in 2.", "DFT refines only the potential's lowest saddle for a stage, unless that fails. "], "molecules": {"MoCl4": {"spin": "triplet", "other_spins_over_it_kJ_mol": {"singlet, as one determinant that mixes spins (⟨S²⟩ is 1.00 in ωB97M-V), so the pure spin's gap can be twice this": {"ωB97M-V": 33.9, "PW6B95-D3(BJ)": 32.3, "PBE0-D3(BJ)": 35.2, "r²SCAN-D4": 42.2}}, "reacting_bonds": ["Mo–Cl 2.22 Å, order 1.12"], "charges_e": ["Mo +0.61"], "dipole_D": 0.01, "symmetry_number": 12}, "CH3SH": {"spin": "singlet", "reacting_bonds": ["H–S 1.34 Å, order 0.98"], "dipole_D": 1.59, "symmetry_number": 1}, "Mo(CH3S)Cl3": {"spin": "triplet", "other_spins_over_it_kJ_mol": {"singlet, as one determinant that mixes spins (⟨S²⟩ is 0.85 in ωB97M-V), so the pure spin's gap can be twice this": {"ωB97M-V": 25.0, "PW6B95-D3(BJ)": 22.4, "PBE0-D3(BJ)": 25.5, "r²SCAN-D4": 30.5}}, "reacting_bonds": ["Mo–S 2.24 Å, order 1.32"], "charges_e": ["Mo +0.56"], "dipole_D": 2.83, "symmetry_number": 1}, "HCl": {"spin": "singlet", "reacting_bonds": ["H–Cl 1.28 Å, order 0.99"], "dipole_D": 1.26, "symmetry_number": 1}}, "reaction_enthalpy_at_298_K_kJ_mol": {"ωB97M-V": 13.6, "PW6B95-D3(BJ)": 10.0, "PBE0-D3(BJ)": 6.2, "r²SCAN-D4": 7.2, "CCSD(T)": 6.1, "range": "7.5 kJ/mol, 87% of their mean size", "signs": "agree"}, "of_which_zero_point_kJ_mol": -4.6, "reaction_entropy_at_298_K_J_mol_K": 0.8, "ωB97M-V_reaction_free_energy_at_1_bar_kJ_mol": {"100 °C": 13.8, "200 °C": 14.5, "300 °C": 15.1, "400 °C": 15.7}, "paths": [{"whole_spin": "triplet", "tries": 216, "path": "The lowest found. A lower one may exist.", "stages": [{"saddle_between": "the reactants' complex and the products' complex, by descents in DFT", "imaginary_mode_cm-1": "729i", "enthalpy_over_the_free_reactants_at_298_K_kJ_mol": {"ωB97M-V": 25.9, "PW6B95-D3(BJ)": 20.4, "PBE0-D3(BJ)": 5.8, "r²SCAN-D4": 6.3, "CCSD(T)": 21.7, "range": "20.1 kJ/mol, 125% of their mean size", "signs": "agree"}, "of_which_zero_point_kJ_mol": -5.3, "entropy_at_298_K_J_mol_K": -154.7, "parting": ["Mo–Cl 2.59 Å, order 0.54", "H–S 1.67 Å, order 0.41"], "forming": ["Mo–S 2.38 Å, order 0.91", "H–Cl 1.51 Å, order 0.51"], "charge_on_the_first_reactants_atoms_e": -0.15, "spin_on_them": 1.96, "structure_Å": "Mo 0.00 0.00 0.00; Cl 0.54 0.31 -2.14; Cl 1.01 -2.00 0.36; Cl -2.07 -0.58 0.61; Cl -0.89 2.43 0.04; C 0.88 0.29 3.10; H 1.23 -0.75 3.05; H 1.36 0.81 3.93; H -0.21 0.31 3.23; S 1.36 1.15 1.57; H 0.15 2.20 1.11"}], "lowest_complexes_found": [{"what": "the reactants' complex", "enthalpy_over_the_free_reactants_at_298_K_kJ_mol": {"ωB97M-V": -72.2, "PW6B95-D3(BJ)": -70.7, "PBE0-D3(BJ)": -76.2, "r²SCAN-D4": -70.2, "range": "6.0 kJ/mol, 8% of their mean size", "signs": "agree"}, "entropy_at_298_K_J_mol_K": -152.4, "parting": ["Mo–Cl 2.25 Å, order 1.05", "H–S 1.34 Å, order 0.94"], "forming": ["Mo–S 2.57 Å, order 0.54", "H–Cl 3.15 Å, order 0.00"], "charge_on_the_first_reactants_atoms_e": -0.23, "spin_on_them": 1.97}]}], "rates": {"°C": [100, 200, 300, 400], "log10_rate_constant_cm3_per_molecule_and_s": {"ωB97M-V": [-18.0, -17.1, -16.5, -16.0], "PW6B95-D3(BJ)": [-17.2, -16.5, -16.0, -15.6], "PBE0-D3(BJ)": [-15.2, -14.9, -14.6, -14.4], "r²SCAN-D4": [-15.2, -14.9, -14.7, -14.5], "CCSD(T)": [-17.4, -16.6, -16.1, -15.7], "range": [2.8, 2.2, 1.9, 1.6]}, "ωB97M-V_log10_chance_per_collision": [-8.5, -7.7, -7.1, -6.7], "ωB97M-V_limited_at_300_°C_by": "a saddle", "ωB97M-V_tunnelling_factor_at_the_highest_saddle": [1.4, 1.3, 1.2, 1.1]}, "run_times": ["search over shapes, conformers and spins, with the learned potential OrbMol-v2, 4 runs (2 to 9 atoms): 10 to 33 s each on 4 vCPUs (AMD EPYC).", "ωB97X-D3(BJ) relaxations and vibrations, and single points in four functionals, in PySCF (5 atoms): 1,090 s on 16 vCPUs (AMD EPYC).", "ωB97X-D3(BJ) relaxations and vibrations, and single points in four functionals, in PySCF, 2 runs (2 to 6 atoms): 8 to 39 s each on 4 vCPUs (AMD EPYC).", "ωB97X-D3(BJ) relaxations and vibrations, and single points in four functionals, in PySCF (9 atoms): 2,501 s on 8 vCPUs (AMD EPYC).", "search for a reaction's path, with the learned potential OrbMol-v2, 2 runs (11 atoms): 364 to 477 s each on 16 vCPUs (AMD EPYC).", "ωB97X-D3(BJ) saddle search and vibrations, and single points in four functionals, in PySCF (11 atoms): 5,525 s on 8 vCPUs (AMD EPYC).", "ωB97X-D3(BJ) relaxation of a complex, its vibrations, and single points in four functionals, in PySCF (11 atoms): 1,665 s on 8 vCPUs (Intel Xeon).", "CCSD(T) in a triple-zeta basis, and MP2 in that and a quadruple-zeta one, in PySCF (11 atoms): 11,063 s on 32 vCPUs (AMD EPYC).", "CCSD(T) in a triple-zeta basis, and MP2 in that and a quadruple-zeta one, in PySCF, 2 runs (5 to 9 atoms): 1,144 to 6,739 s each on 16 vCPUs (AMD EPYC, Intel Xeon).", "CCSD(T) in a triple-zeta basis, and MP2 in that and a quadruple-zeta one, in PySCF, 2 runs (2 to 6 atoms): 4 to 28 s each on 4 vCPUs (AMD EPYC)."]}